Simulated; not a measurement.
{"material": "P-3m1 Ta₂C(0001) on P2₁/c La₂Si₂O₇(011)", "family": "metals on semiconductors and insulators", "design": {"substrate": "La2Si2O7", "film": "Ta2C", "fit": 1}, "method": "One abrupt interface between two stoichiometric slabs in vacuum, at 0 K, with the film strained to the substrate. Indices are on the axes of each space group's standard setting. Each crystal was relaxed beforehand in r²SCAN+rVV10 in VASP. The learned potential PET-MAD ranked its faces and endings, and with D3 chose the arrangement, and but for magnetic metals and some other magnets set the film's thinning and inner displacements and each slab's far face, which DFT holds as they are. r²SCAN+rVV10 in our DFT code (PAW, 480 eV, dipole correction) relaxed up to 6 Å on each side of the interface, and the same atoms of each slab alone, for up to three pairs of endings. The values are those of the pair with the highest work of separation less the cost of its two cuts, which is the potential's less what the bare slabs gain in DFT. Band edges are those of the unstrained bulk crystals in HSE06, plus any spin–orbit shift from r²SCAN in VASP, lined up by the atoms' potentials in each slab's middle, and followed to the interface along any field there.", "check_against_measurements": {"summary": "The barriers were compared with published measurements on 249 pairs, whatever face was measured and with a pair's two barriers related by its measured gap, and were 0.45 eV off for electrons and 0.53 for holes (root mean square), with the largest misses on wide gaps. Their differences between two substrates under one metal beat predicting none, though for electrons only narrowly without the gaps of over 5 eV, but those between two metals on one substrate didn't: they were 0.44 eV off against 0.38, though 70% of those measured at 0.2 eV or more had the right sign. The works were compared with those of 62 pairs, mostly from liquid drops on ceramics or glass and then raised by 28% (the median by which the solid metals' calculated surface energies exceed their liquids' measured surface tensions), and were 0.76 J/m² too high on average, most of all on nitrides, SiC and diamond, and their differences were worse than predicting none (1.04 against 0.54 J/m²). The dipole is unchecked. Where two metals' barriers were calculated to differ by 0.65 eV or more, the measured difference was typically a third of that, so a ranking of metals is the calculation's, and may not hold in real contacts. The 25 electron barriers that were calculated at 0.6 eV or less, with 1.5 eV or more for holes, were 0.5 eV too low on average. About a fifth of the library was added after this comparison: most of its magnets, ordered alloys and semimetals, every crystal of over 24 atoms, and those with Pr, Nd or a noble gas. Eleven electron barriers with those metals, seven of them Cr's, were then 0.77 eV off, or 0.43 without Cr on BN, which was 2.2 eV too low. Three more were stopped unfinished.", "properties": {"electron barrier": {"bar": "missed, with an error in a change of substrate of 0.63 eV, against a bar of 0.40 and 1.31 for predicting no change", "least_change_taken_as_resolved": "0.65 eV"}, "hole barrier": {"bar": "missed, with an error in a change of substrate of 0.80 eV, against a bar of 0.40 and 1.71 for predicting no change", "least_change_taken_as_resolved": "0.8 eV"}}, "failed": {"a barrier's change between two metals on one substrate": "an error of 0.44 eV, against a bar of 0.40 and 0.38 for predicting no change", "work of separation": "an error in a change of 1.04 J/m², against a bar of 0.45 and 0.54 for predicting no change"}}, "known_limit": "Against measurements of liquid metals on crystals with a gap, this method's works of separation did worse than predicting no change. They are those of ideal, clean faces, and can be many times the measured ones, above all on diamond, SiC and nitrides.", "warnings": ["Only those faces of La₂Si₂O₇ that have small cells were tried, so it may have one of lower energy.", "Nothing tests how far the two crystals would react in time, or whether this interface could be grown. Other faces, endings or oxygen contents can give very different values."], "caution": "Some of these results are doubtful; see the notes after them.", "substrate": {"formula": "La2Si2O7", "space_group": "P2_1/c", "lattice_lengths_A": [5.424, 8.746, 14.177], "face": "(011)", "cells_in_the_ending": 1, "outer_planes_before_relaxing": "La, La at 0.4 Å, O₂ at 0.9 Å, O₃ at 1.4 Å (the cut goes through a plane of La₂O, and leaves it partly filled, with La)", "on_the_relaxed_bare_face": "each element's outermost atom lies at a depth of 0.0 Å for La, 0.2 Å for O and 1.2 Å for Si", "hse06_gap_eV": 6.95, "r2scan_rvv10_gap_without_spin_orbit_coupling_eV": 5.57, "spin_orbit_coupling_included": true, "bare_ionisation_energy_eV": 6.8, "bare_electron_affinity_eV": -0.15}, "film": {"formula": "Ta2C", "space_group": "P-3m1", "lattice_lengths_A": [3.103, 3.103, 4.935], "face": "(0001)", "cells_in_the_ending": 1, "outer_planes_before_relaxing": "Ta, C at 1.3 Å, Ta at 2.5 Å", "on_the_relaxed_bare_face": "each element's outermost atom lies at a depth of 0.0 Å for Ta and 1.2 Å for C", "note": "The lattice lengths are the unstrained crystal's, and the bare levels the strained film's.", "bare_work_function_eV": 5.05}, "fit": "10 cells of Ta₂C(0001) on 1 of La₂Si₂O₇(011), with [1-100] along [100], in 85.6 Å² and 222 atoms; the film is strained by +1.8% and +0.8% in the plane and −0.8% along its normal", "values": {"electron_barrier_eV": 2.14, "hole_barrier_eV": 4.81, "work_of_separation_J_per_m2": 1.03, "shortest_distance_across_A": 2.14, "interface_dipole_eV": 3.06}, "standard_errors": {"electron_barrier_eV": 0.1, "hole_barrier_eV": 0.1, "interface_dipole_eV": 0.1}, "definitions": {"electron_barrier_eV": "The substrate's conduction edge less the Fermi level.", "hole_barrier_eV": "The Fermi level less the substrate's valence edge.", "work_of_separation_J_per_m2": "The energy to part the interface into two relaxed slabs, with the film still strained.", "shortest_distance_across_A": "The shortest distance between an atom of the substrate and one of the film.", "interface_dipole_eV": "How far joining raises the film's levels against the substrate's, from where a common vacuum level puts them.", "standard_errors": "Rough allowances for tied endings, a field in a slab, charge in r²SCAN's bands or a semimetal's gap on the k-mesh. They aren't statistical, and leave out the method's own error."}, "search": ["the learned potential PET-MAD, with D3's dispersion, relaxed 32 placings, and has a work of separation of 1.09 J/m² for this one", "La₂Si₂O₇ ends, before relaxing and in one cell of its face, in La, La at 0.4 Å, O₂ at 0.9 Å, O₃ at 1.4 Å (the cut goes through a plane of La₂O, and leaves it partly filled, with La)", "Ta₂C ends, before relaxing and in one cell of its face, in Ta, C at 1.3 Å, Ta at 2.5 Å"], "other_endings": [], "bonding": "shortest distance across 2.14 Å (Ta–O, the film's atom first); contacts within 1.17 times their covalent radii and 0.7 Å of both atoms' shortest: Ta–O 7.0 per nm² at 2.14–2.53 Å, Ta–La 3.5 per nm² at 3.20–3.24 Å", "structure": {"cell_A": [[5.424, 0.0, 0.0], [-0.094, 15.782, 0.0], [0.0, 0.0, 50.4]], "symbols": "La La O O O O O La O Si O O Si O Si Si O O O La O O O O La O O O Si Si O Si O O Si O La O O O O O La La La La O O O O O La O Si O O Si O Si Si O O O La O O O O La O O O Si Si O Si O O Si O La O O O O O La La La La O O O O O La O Si O O Si O Si Si O O O La O O O O La O O O Si Si O Si O O Si O La O O O O O La La Ta C Ta Ta C Ta Ta C Ta Ta C Ta Ta C Ta Ta C Ta Ta C Ta Ta C Ta Ta C Ta Ta C Ta Ta C Ta Ta C Ta Ta C Ta Ta C Ta Ta C Ta Ta C Ta Ta C Ta Ta C Ta Ta C Ta Ta C Ta Ta C Ta Ta C Ta Ta C Ta Ta C Ta Ta C Ta Ta C Ta Ta C Ta Ta C Ta Ta C Ta Ta C Ta", "substrate_atoms": 132, "positions_from_the_learned_potential_A": [[4.16, 8.81, 7.64], [4.36, 2.79, 7.84], [2.6, 10.46, 7.86], [-0.06, 10.71, 8.21], [1.25, 2.45, 8.07], [4.0, 0.8, 8.46], [0.51, 7.66, 8.3], [3.93, 12.67, 8.85], [2.92, 4.25, 9.04], [1.4, 10.67, 8.95], [3.04, 7.55, 9.16], [0.16, 4.46, 9.11], [1.49, 3.54, 9.25], [5.3, 14.54, 9.52], [1.48, 7.85, 9.59], [4.06, 15.57, 9.7], [1.75, 12.05, 9.68], [2.79, 14.56, 9.84], [1.4, 9.43, 10.02], [4.2, 5.78, 10.49], [1.45, 2.93, 10.79], [1.0, 6.94, 10.82], [4.53, 12.32, 10.93], [4.27, 0.71, 11.05], [1.28, 13.65, 11.43], [3.96, 10.02, 12.01], [2.75, 4.85, 12.17], [3.74, 7.36, 12.26], [1.52, 3.78, 12.18], [4.14, 11.61, 12.32], [0.16, 4.64, 12.46], [4.21, 0.27, 12.6], [-0.08, 15.01, 12.95], [2.79, 12.22, 12.99], [3.97, 8.76, 13.0], [2.75, 15.26, 13.03], [1.4, 6.82, 13.15], [-0.04, 11.92, 13.32], [1.87, 2.88, 13.47], [4.5, 1.54, 13.56], [5.34, 8.67, 13.89], [2.75, 8.84, 14.1], [4.08, 3.81, 14.29], [1.36, 0.88, 14.45], [4.07, 13.66, 14.73], [1.35, 10.73, 14.88], [2.68, 5.7, 15.08], [0.09, 5.87, 15.28], [0.93, 13.0, 15.62], [3.55, 11.66, 15.71], [0.04, 2.62, 15.86], [4.02, 7.72, 16.02], [2.58, 15.06, 16.15], [1.45, 5.78, 16.18], [2.63, 2.32, 16.19], [-0.01, 15.32, 16.22], [1.21, 14.27, 16.57], [5.3, 9.88, 16.68], [1.28, 2.92, 16.87], [3.94, 10.74, 16.97], [1.74, 7.15, 16.98], [2.71, 9.69, 17.08], [1.45, 4.51, 17.18], [4.11, 0.99, 17.66], [1.22, 13.83, 18.14], [0.89, 2.11, 18.21], [4.54, 7.59, 18.25], [4.11, 11.64, 18.32], [1.32, 8.71, 18.79], [3.98, 5.18, 19.28], [2.71, 0.0, 19.37], [3.69, 2.54, 19.48], [1.39, 14.73, 19.48], [4.15, 6.77, 19.59], [0.03, 15.59, 19.78], [4.12, 11.21, 19.88], [5.34, 10.16, 20.23], [2.79, 7.38, 20.27], [3.97, 3.91, 20.28], [2.75, 10.42, 20.31], [1.4, 1.97, 20.43], [5.38, 7.08, 20.6], [1.78, 13.81, 20.75], [4.4, 12.47, 20.84], [5.34, 3.82, 21.17], [2.75, 3.99, 21.38], [3.98, 14.75, 21.57], [1.26, 11.81, 21.73], [4.07, 8.82, 22.01], [1.35, 5.88, 22.16], [2.68, 0.85, 22.36], [0.09, 1.02, 22.56], [0.93, 8.15, 22.9], [3.55, 6.81, 22.99], [-0.05, 13.55, 23.14], [4.02, 2.88, 23.3], [2.58, 10.21, 23.43], [1.45, 0.95, 23.42], [2.5, 13.29, 23.54], [0.01, 10.45, 23.56], [1.23, 9.4, 23.89], [5.28, 5.09, 24.01], [1.15, 13.9, 24.19], [3.9, 5.93, 24.26], [1.78, 2.31, 24.18], [2.74, 4.8, 24.27], [1.35, 15.52, 24.49], [4.03, 11.89, 24.99], [1.18, 8.88, 25.47], [0.71, 13.34, 25.62], [4.72, 2.35, 25.55], [3.9, 6.83, 25.63], [1.1, 3.88, 25.82], [4.03, 0.39, 27.0], [2.53, 10.83, 26.62], [3.51, 13.56, 26.78], [1.2, 9.93, 26.75], [4.18, 2.08, 27.05], [-0.02, 10.97, 26.67], [3.56, 6.02, 27.06], [4.78, 5.01, 27.18], [2.7, 2.61, 27.22], [4.01, 14.71, 27.77], [2.09, 5.45, 27.0], [1.41, 12.62, 27.73], [5.4, 2.34, 28.1], [1.06, 9.21, 28.21], [3.51, 7.14, 28.24], [0.07, 14.65, 28.39], [2.84, 14.86, 28.91], [0.68, 7.02, 27.84], [1.47, 0.62, 27.46], [1.3, 10.28, 42.76], [2.19, 11.86, 41.52], [0.38, 11.86, 40.31], [1.29, 10.28, 37.89], [2.19, 11.86, 36.66], [0.38, 11.86, 35.42], [1.32, 10.25, 33.02], [2.19, 11.87, 31.87], [0.37, 11.88, 30.72], [1.31, 7.12, 42.76], [2.21, 8.7, 41.52], [0.4, 8.7, 40.31], [1.31, 7.13, 37.89], [2.21, 8.71, 36.66], [0.4, 8.71, 35.42], [1.37, 7.13, 32.95], [2.27, 8.69, 31.69], [0.52, 8.82, 30.5], [4.02, 8.7, 42.76], [4.91, 10.28, 41.52], [3.1, 10.28, 40.31], [4.02, 8.71, 37.89], [4.91, 10.28, 36.66], [3.1, 10.28, 35.42], [4.05, 8.67, 32.95], [4.93, 10.27, 31.81], [3.13, 10.38, 30.63], [1.33, 3.97, 42.76], [2.23, 5.54, 41.52], [0.42, 5.55, 40.31], [1.33, 3.97, 37.89], [2.23, 5.55, 36.66], [0.42, 5.55, 35.42], [1.31, 3.94, 32.97], [2.29, 5.55, 31.75], [0.47, 5.52, 30.66], [4.04, 5.55, 42.76], [4.93, 7.12, 41.52], [3.12, 7.12, 40.31], [4.03, 5.55, 37.89], [4.93, 7.13, 36.66], [3.12, 7.13, 35.42], [4.06, 5.55, 32.98], [5.0, 7.15, 31.71], [3.26, 7.09, 30.37], [1.35, 0.81, 42.76], [2.25, 2.39, 41.52], [0.44, 2.39, 40.31], [1.35, 0.82, 37.89], [2.25, 2.39, 36.66], [0.44, 2.39, 35.42], [1.29, 0.84, 32.99], [2.18, 2.37, 31.72], [0.34, 2.34, 30.39], [4.05, 2.39, 42.76], [4.95, 3.97, 41.52], [3.14, 3.97, 40.31], [4.05, 2.39, 37.89], [4.95, 3.97, 36.66], [3.14, 3.97, 35.42], [4.02, 2.38, 32.97], [4.93, 3.93, 31.74], [3.12, 3.94, 30.59], [1.28, 13.44, 42.76], [2.17, 15.01, 41.52], [0.36, 15.01, 40.31], [1.28, 13.44, 37.89], [2.17, 15.02, 36.66], [0.36, 15.02, 35.42], [1.25, 13.45, 33.06], [2.08, 15.02, 31.79], [0.27, 14.97, 30.58], [3.98, 15.02, 42.76], [4.97, 0.81, 41.52], [3.16, 0.81, 40.31], [3.98, 15.02, 37.89], [4.97, 0.81, 36.66], [3.16, 0.82, 35.42], [3.93, 15.04, 33.03], [4.91, 0.81, 31.74], [3.04, 0.75, 30.58], [4.0, 11.86, 42.76], [4.89, 13.44, 41.52], [3.08, 13.44, 40.31], [4.0, 11.86, 37.89], [4.89, 13.44, 36.66], [3.09, 13.44, 35.42], [4.0, 11.84, 33.07], [4.84, 13.44, 31.86], [3.04, 13.43, 30.65]], "relaxed_positions_A": [[4.16, 8.81, 7.64], [4.36, 2.79, 7.84], [2.6, 10.46, 7.86], [-0.06, 10.71, 8.21], [1.25, 2.45, 8.07], [4.0, 0.8, 8.46], [0.51, 7.66, 8.3], [3.93, 12.67, 8.85], [2.92, 4.25, 9.04], [1.4, 10.67, 8.95], [3.04, 7.55, 9.16], [0.16, 4.46, 9.11], [1.49, 3.54, 9.25], [5.3, 14.54, 9.52], [1.48, 7.85, 9.59], [4.06, 15.57, 9.7], [1.75, 12.05, 9.68], [2.79, 14.56, 9.84], [1.4, 9.43, 10.02], [4.2, 5.78, 10.49], [1.45, 2.93, 10.79], [1.0, 6.94, 10.82], [4.53, 12.32, 10.93], [4.27, 0.71, 11.05], [1.28, 13.65, 11.43], [3.96, 10.02, 12.01], [2.75, 4.85, 12.17], [3.74, 7.36, 12.26], [1.52, 3.78, 12.18], [4.14, 11.61, 12.32], [0.16, 4.64, 12.46], [4.21, 0.27, 12.6], [-0.08, 15.01, 12.95], [2.79, 12.22, 12.99], [3.97, 8.76, 13.0], [2.75, 15.26, 13.03], [1.4, 6.82, 13.15], [-0.04, 11.92, 13.32], [1.87, 2.88, 13.47], [4.5, 1.54, 13.56], [5.34, 8.67, 13.89], [2.75, 8.84, 14.1], [4.08, 3.81, 14.29], [1.36, 0.88, 14.45], [4.07, 13.66, 14.73], [1.35, 10.73, 14.88], [2.68, 5.7, 15.08], [0.09, 5.87, 15.28], [0.93, 13.0, 15.62], [3.55, 11.66, 15.71], [0.04, 2.62, 15.86], [4.02, 7.72, 16.02], [2.58, 15.06, 16.15], [1.45, 5.78, 16.18], [2.63, 2.32, 16.19], [-0.01, 15.32, 16.22], [1.21, 14.27, 16.57], [5.3, 9.88, 16.68], [1.28, 2.92, 16.87], [3.94, 10.74, 16.97], [1.74, 7.15, 16.98], [2.71, 9.69, 17.08], [1.45, 4.51, 17.18], [4.11, 0.99, 17.66], [1.22, 13.83, 18.14], [0.89, 2.11, 18.21], [4.54, 7.59, 18.25], [4.11, 11.64, 18.32], [1.32, 8.71, 18.79], [3.98, 5.18, 19.28], [2.71, 0.0, 19.37], [3.69, 2.54, 19.48], [1.39, 14.73, 19.48], [4.15, 6.77, 19.59], [0.03, 15.59, 19.78], [4.12, 11.21, 19.88], [5.34, 10.16, 20.23], [2.79, 7.38, 20.27], [3.97, 3.91, 20.28], [2.75, 10.42, 20.31], [1.4, 1.97, 20.43], [5.38, 7.08, 20.6], [1.78, 13.81, 20.75], [4.4, 12.47, 20.84], [5.34, 3.82, 21.17], [2.75, 3.99, 21.38], [3.98, 14.75, 21.57], [1.26, 11.81, 21.73], [4.07, 8.82, 22.01], [1.35, 5.88, 22.16], [2.68, 0.85, 22.36], [0.09, 1.02, 22.56], [0.93, 8.15, 22.9], [3.55, 6.81, 22.99], [-0.05, 13.55, 23.14], [4.02, 2.88, 23.3], [2.58, 10.21, 23.43], [1.45, 0.96, 23.43], [2.49, 13.29, 23.56], [0.01, 10.45, 23.55], [1.23, 9.4, 23.89], [5.29, 5.08, 24.0], [1.14, 13.91, 24.2], [3.91, 5.93, 24.27], [1.76, 2.34, 24.17], [2.75, 4.8, 24.29], [1.34, 15.53, 24.51], [4.04, 11.89, 25.0], [1.21, 8.88, 25.46], [0.66, 13.36, 25.63], [4.7, 2.32, 25.52], [3.95, 6.85, 25.63], [1.08, 3.89, 25.85], [3.97, 0.39, 27.0], [2.56, 10.88, 26.57], [3.44, 13.56, 26.82], [1.27, 9.93, 26.74], [4.15, 2.08, 27.02], [-0.0, 10.93, 26.7], [3.54, 6.05, 27.04], [4.73, 5.0, 27.17], [2.66, 2.61, 27.21], [3.95, 14.72, 27.78], [2.04, 5.57, 26.9], [1.35, 12.62, 27.74], [5.38, 2.35, 28.04], [1.24, 9.19, 28.19], [3.5, 7.15, 28.26], [0.04, 14.65, 28.36], [2.8, 14.87, 28.95], [0.64, 7.06, 27.85], [1.41, 0.64, 27.43], [1.32, 10.24, 42.82], [2.22, 11.82, 41.58], [0.41, 11.82, 40.36], [1.32, 10.25, 37.95], [2.22, 11.82, 36.71], [0.41, 11.82, 35.47], [1.32, 10.23, 33.06], [2.21, 11.83, 31.9], [0.38, 11.85, 30.74], [1.34, 7.09, 42.82], [2.24, 8.66, 41.58], [0.43, 8.66, 40.36], [1.34, 7.09, 37.95], [2.24, 8.67, 36.71], [0.43, 8.67, 35.47], [1.38, 7.11, 32.99], [2.27, 8.68, 31.7], [0.46, 8.77, 30.57], [4.04, 8.66, 42.82], [4.94, 10.24, 41.58], [3.13, 10.24, 40.36], [4.04, 8.67, 37.95], [4.94, 10.25, 36.71], [3.13, 10.25, 35.47], [4.04, 8.65, 33.0], [4.93, 10.24, 31.86], [3.16, 10.35, 30.63], [1.36, 3.93, 42.82], [2.25, 5.51, 41.58], [0.45, 5.51, 40.36], [1.36, 3.93, 37.95], [2.25, 5.51, 36.71], [0.45, 5.51, 35.47], [1.33, 3.93, 33.01], [2.29, 5.53, 31.78], [0.46, 5.52, 30.65], [4.06, 5.51, 42.82], [4.96, 7.08, 41.58], [3.15, 7.08, 40.36], [4.06, 5.51, 37.95], [4.96, 7.09, 36.71], [3.15, 7.09, 35.47], [4.07, 5.52, 33.01], [4.99, 7.13, 31.78], [3.28, 7.04, 30.38], [1.38, 0.77, 42.82], [2.27, 2.35, 41.58], [0.47, 2.35, 40.36], [1.38, 0.78, 37.95], [2.27, 2.35, 36.71], [0.47, 2.36, 35.47], [1.32, 0.81, 33.0], [2.21, 2.35, 31.75], [0.38, 2.33, 30.45], [4.08, 2.35, 42.82], [4.98, 3.93, 41.58], [3.17, 3.93, 40.36], [4.08, 2.35, 37.95], [4.98, 3.93, 36.71], [3.17, 3.93, 35.47], [4.05, 2.36, 33.0], [4.95, 3.91, 31.77], [3.13, 3.93, 30.59], [1.3, 13.4, 42.82], [2.2, 14.97, 41.58], [0.39, 14.98, 40.36], [1.3, 13.4, 37.95], [2.2, 14.98, 36.71], [0.39, 14.98, 35.47], [1.28, 13.42, 33.08], [2.12, 14.99, 31.8], [0.29, 14.94, 30.57], [4.01, 14.98, 42.82], [4.99, 0.77, 41.58], [3.19, 0.77, 40.36], [4.01, 14.98, 37.95], [5.0, 0.78, 36.71], [3.19, 0.78, 35.47], [3.96, 15.01, 33.07], [4.96, 0.78, 31.78], [3.13, 0.74, 30.59], [4.03, 11.82, 42.82], [4.92, 13.4, 41.58], [3.11, 13.4, 40.36], [4.02, 11.82, 37.95], [4.92, 13.4, 36.71], [3.11, 13.4, 35.47], [4.01, 11.83, 33.11], [4.89, 13.43, 31.9], [3.1, 13.39, 30.67]], "largest_force_eV_per_A": 0.035}, "notes_on_the_results": {"warnings": ["The slab of La₂Si₂O₇ carries a field, by which its levels are put 0.65 eV lower at the interface than in its middle. The values are less sure for that.", "Alone, the slab of La₂Si₂O₇ has states deep in its gap, as a face that isn't fully reconstructed does. Its bare levels, the dipole and the work may therefore be far from a real surface's, and so may the line-up where the crystals hardly bond.", "The joined cell has rearranged, moving an atom of La in La₂Si₂O₇ by 2.0 Å, and another search could end elsewhere.", "Alone, the slab of La₂Si₂O₇ has rearranged, moving an atom of La by 2.4 Å, much as in the joined cell. Its bare levels are that slab's, and the work is measured against it."]}, "run_times": ["structure search with the learned potential PET-MAD and D3 (222 atoms): 506 s on 16 vCPUs (Intel Xeon).", "r²SCAN+rVV10 potentials and edges of a bulk crystal in our DFT code (44 atoms): 11 s on 16 vCPUs (AMD EPYC).", "HSE06 band edges of a bulk crystal in our DFT code (44 atoms): 19 s on 60 vCPUs (AMD EPYC).", "r²SCAN+rVV10 relaxation of a slab in our DFT code, 3 runs (90 to 222 atoms): 294 to 2,216 s each on 16 vCPUs (Intel Xeon).", "r²SCAN+rVV10 single point of a slab in our DFT code (222 atoms): 336 s on 60 vCPUs (AMD EPYC).", "r²SCAN+rVV10 single point of a slab in our DFT code, 2 runs (90 to 132 atoms): 113 to 296 s each on 16 vCPUs (Intel Xeon)."]}